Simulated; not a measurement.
{"material": "R-3m MgCN₂(01-12) on P-3m1 CaCd₂P₂(10-11)", "family": "junctions of semiconductors and insulators", "design": {"substrate": "CaCd2P2", "film": "MgCN2", "fit": 1}, "method": "One abrupt interface between two stoichiometric slabs in vacuum, at 0 K, with the film strained to the substrate. Indices are on the axes of each space group's standard setting. Each crystal was relaxed beforehand in r²SCAN+rVV10 in VASP. The learned potential PET-MAD ranked its faces and endings, and with D3 chose the arrangement, and but for magnetic metals and some other magnets set the film's thinning and inner displacements and each slab's far face, which DFT holds as they are. r²SCAN+rVV10 in our DFT code (PAW, 480 eV, dipole correction) relaxed up to 6 Å on each side of the interface, and the same atoms of each slab alone, for up to three pairs of endings. The values are those of the pair with the highest work of separation less the cost of its two cuts, which is the potential's less what the bare slabs gain in DFT. Band edges are those of the unstrained bulk crystals in HSE06, plus any spin–orbit shift from r²SCAN in VASP, lined up by the atoms' potentials in each slab's middle, and followed to the interface along any field there.", "check_against_measurements": {"summary": "The valence offsets were compared with published measurements on 103 pairs, whatever face was measured, and the conduction offsets on 40, many of them derived from measured gaps. They were 0.91 and 0.93 eV off (root mean square). Half of the valence offsets were within 0.38 eV, but 19 missed by over 1 eV, and the worst by 3.9 eV. Sorted afterwards, those with a face that is said to be made neutral by a partly filled plane, or with a warning of a field, did no better than predicting no change, and those with a gap of over 6 eV were about 1.2 eV off. The work and the dipole are unchecked. About a fifth of the library was added after this comparison: most of its magnets, ordered alloys and semimetals, every crystal of over 24 atoms, and those with Pr, Nd or a noble gas.", "properties": {"valence offset": {"bar": "missed, with a mean error in a change of 0.92 eV, against a bar of 0.35 and 1.76 for predicting no change", "least_change_taken_as_resolved": "0.95 eV"}, "conduction offset": {"bar": "missed, with a mean error in a change of 0.70 eV, against a bar of 0.35 and 1.42 for predicting no change", "least_change_taken_as_resolved": "0.95 eV"}}}, "known_limit": "Our DFT code often warns that a k-mesh, which is shifted off Γ, lacks the crystal's symmetry. For 107 bulk crystals with that warning, the HSE06 gaps were within 0.1 eV of VASP's. Its effect on the slabs is untested.", "warnings": ["Nothing tests how far the two crystals would react in time, or whether this interface could be grown. Other faces, endings or oxygen contents can give very different values."], "substrate": {"formula": "CaCd2P2", "space_group": "P-3m1", "lattice_lengths_A": [4.277, 4.277, 7.011], "face": "(10-11)", "cells_in_the_ending": 1, "outer_planes_before_relaxing": "Cd, P at 0.7 Å, Ca at 1.0 Å, P at 1.3 Å", "on_the_relaxed_bare_face": "each element's outermost atom lies at a depth of 0.0 Å for Cd, 0.2 Å for P and 0.6 Å for Ca", "hse06_gap_eV": 1.62, "r2scan_rvv10_gap_without_spin_orbit_coupling_eV": 1.33, "spin_orbit_coupling_included": true, "bare_ionisation_energy_eV": 4.33, "bare_electron_affinity_eV": 2.71}, "film": {"formula": "MgCN2", "space_group": "R-3m", "lattice_lengths_A": [3.243, 3.243, 14.116], "face": "(01-12)", "cells_in_the_ending": 1, "outer_planes_before_relaxing": "N, MgC at 0.5 Å, N at 0.9 Å, N at 2.6 Å", "on_the_relaxed_bare_face": "each element's outermost atom lies at a depth of 0.0 Å for N, 0.3 Å for C and 0.4 Å for Mg", "note": "The lattice lengths are the unstrained crystal's, and the bare levels the strained film's.", "hse06_gap_eV": 5.03, "r2scan_rvv10_gap_without_spin_orbit_coupling_eV": 4.21, "spin_orbit_coupling_included": false, "bare_ionisation_energy_eV": 6.1, "bare_electron_affinity_eV": 1.08}, "fit": "4 cells of MgCN₂(01-12) on 2 of CaCd₂P₂(10-11), with [4-3-11] along [2-1-1-3], in 67.8 Å² and 182 atoms; the film is strained by +4.0% and −0.7% in the plane and −0.7% along its normal", "values": {"valence_offset_eV": -2.25, "conduction_offset_eV": 1.16, "work_of_separation_J_per_m2": 0.45, "shortest_distance_across_A": 2.44, "interface_dipole_eV": -0.47, "alignment": "straddling (type I), with the lower conduction edge in CaCd₂P₂ and the higher valence edge in CaCd₂P₂"}, "standard_errors": {}, "definitions": {"valence_offset_eV": "The film's valence edge less the substrate's.", "conduction_offset_eV": "The film's conduction edge less the substrate's.", "work_of_separation_J_per_m2": "The energy to part the interface into two relaxed slabs, with the film still strained.", "shortest_distance_across_A": "The shortest distance between an atom of the substrate and one of the film.", "interface_dipole_eV": "How far joining raises the film's levels against the substrate's, from where a common vacuum level puts them."}, "search": ["the learned potential PET-MAD, with D3's dispersion, relaxed 32 placings, and has a work of separation of 0.50 J/m² for this one", "CaCd₂P₂ ends, before relaxing and in one cell of its face, in Cd, P at 0.7 Å, Ca at 1.0 Å, P at 1.3 Å", "MgCN₂ ends, before relaxing and in one cell of its face, in N, MgC at 0.5 Å, N at 0.9 Å, N at 2.6 Å"], "other_endings": [], "bonding": "shortest distance across 2.44 Å (N–Cd, the film's atom first); contacts within 1.17 times their covalent radii and 0.7 Å of both atoms' shortest: N–Cd 1.5 per nm² at 2.44 Å, N–Ca 1.5 per nm² at 2.74 Å", "structure": {"cell_A": [[2.139, 7.929, 0.0], [-8.555, 0.0, 0.0], [0.0, 0.0, 53.76]], "symbols": "Cd P Ca P Cd Cd P Ca P Cd Cd P Ca P Cd Cd P Ca P Cd Cd P Ca P Cd Cd P Ca P Cd Cd P Ca P Cd Cd P Ca P Cd Cd P Ca P Cd Cd P Ca P Cd Cd P Ca P Cd Cd P Ca P Cd Cd P Ca P Cd Cd P Ca P Cd N Mg C N N Mg C N N Mg C N N Mg C N N Mg C N N Mg C N N Mg C N N Mg C N N Mg C N N Mg C N N Mg C N N Mg C N N Mg C N N Mg C N N Mg C N N Mg C N N Mg C N N Mg C N N Mg C N N Mg C N N Mg C N N Mg C N N Mg C N N Mg C N N Mg C N N Mg C N N Mg C N N Mg C N", "substrate_atoms": 70, "positions_from_the_learned_potential_A": [[-4.28, 2.09, 7.17], [-2.14, 3.47, 7.36], [-4.28, 5.5, 7.79], [-2.14, 7.53, 7.95], [-2.14, 0.78, 8.83], [-2.14, 3.78, 9.95], [-4.28, 5.12, 10.7], [-2.14, 7.19, 11.01], [-2.14, 1.35, 11.34], [-4.28, 2.68, 11.99], [-4.28, 5.54, 13.27], [-2.14, 6.87, 13.97], [-2.14, 1.01, 14.27], [-4.28, 3.07, 14.58], [-2.14, 4.41, 15.27], [-2.14, 7.27, 16.55], [-2.14, 0.68, 17.24], [-4.28, 2.74, 17.55], [-2.14, 4.8, 17.85], [-4.28, 6.14, 18.54], [-2.14, 1.07, 19.83], [-4.28, 2.41, 20.52], [-2.14, 4.47, 20.82], [-4.28, 6.53, 21.13], [-2.14, 7.87, 21.82], [-4.28, 2.8, 23.1], [-2.14, 4.14, 23.75], [-4.29, 6.22, 24.12], [-4.26, 0.36, 24.37], [-2.12, 1.7, 25.12], [-2.17, 4.62, 26.33], [-4.32, 5.92, 27.13], [-2.16, 7.86, 27.25], [-2.17, 2.09, 27.67], [-4.33, 3.46, 28.06], [0.0, 2.09, 7.17], [-6.41, 3.47, 7.36], [-0.0, 5.5, 7.79], [-6.42, 7.53, 7.95], [-6.42, 0.78, 8.83], [-6.42, 3.78, 9.95], [0.0, 5.12, 10.7], [-6.42, 7.19, 11.01], [-6.42, 1.35, 11.34], [0.0, 2.68, 11.99], [-0.0, 5.54, 13.27], [-6.42, 6.87, 13.97], [-6.42, 1.01, 14.27], [-0.0, 3.07, 14.58], [-6.42, 4.41, 15.27], [-6.42, 7.27, 16.55], [-6.42, 0.68, 17.24], [-0.0, 2.74, 17.55], [-6.42, 4.8, 17.85], [0.0, 6.14, 18.54], [-6.42, 1.07, 19.83], [0.0, 2.41, 20.52], [-6.42, 4.47, 20.82], [-0.0, 6.53, 21.13], [-6.42, 7.87, 21.82], [-0.0, 2.8, 23.1], [-6.41, 4.14, 23.72], [0.01, 6.2, 24.12], [-0.01, 0.35, 24.39], [-6.43, 1.67, 25.1], [-6.42, 4.64, 26.27], [-0.0, 5.83, 27.13], [2.01, 7.88, 27.57], [-6.39, 1.98, 27.62], [0.05, 3.37, 28.07], [-4.78, 4.23, 46.59], [-6.9, 4.29, 46.19], [-4.0, 3.36, 46.3], [-3.2, 2.46, 45.97], [-6.79, 4.15, 44.06], [-6.28, 6.26, 43.73], [-3.34, 5.27, 43.68], [-2.57, 4.4, 43.29], [-6.04, 6.01, 41.57], [-2.41, 4.11, 41.12], [-5.35, 5.11, 41.12], [-4.66, 4.2, 40.67], [-4.83, 1.87, 38.98], [-4.4, 3.94, 38.53], [1.21, 4.93, 38.53], [-3.98, 6.0, 38.08], [-4.15, 3.67, 36.39], [-3.72, 5.74, 35.94], [-3.46, 2.77, 35.94], [-5.97, 5.83, 35.49], [-6.27, 3.49, 33.72], [-5.77, 5.59, 33.35], [-2.78, 4.59, 33.32], [-2.01, 3.73, 32.91], [-5.63, 5.43, 31.05], [-1.94, 3.57, 30.78], [-4.86, 4.53, 30.74], [-4.1, 3.61, 30.44], [-2.11, 6.22, 46.59], [-4.22, 6.28, 46.19], [-1.33, 5.34, 46.3], [-0.53, 4.45, 45.97], [-4.11, 6.13, 44.06], [-5.75, 0.31, 43.73], [-0.67, 7.25, 43.68], [0.1, 6.38, 43.29], [-5.51, 0.06, 41.57], [0.27, 6.1, 41.12], [-2.68, 7.09, 41.12], [-1.98, 6.18, 40.67], [-2.16, 3.85, 38.98], [-1.73, 5.92, 38.53], [-4.67, 6.91, 38.53], [-3.44, 0.06, 38.08], [-1.48, 5.66, 36.39], [-1.05, 7.72, 35.94], [-0.78, 4.75, 35.94], [-3.3, 7.81, 35.49], [-3.56, 5.44, 33.72], [-3.07, 7.57, 33.37], [-0.14, 6.57, 33.3], [0.62, 5.71, 32.85], [-2.96, 7.44, 31.07], [0.7, 5.62, 30.69], [-2.19, 6.53, 30.73], [-1.43, 5.65, 30.42], [-7.46, 2.25, 46.59], [-1.01, 2.31, 46.19], [-6.67, 1.37, 46.3], [-5.88, 0.48, 45.97], [-0.9, 2.17, 44.06], [-0.4, 4.27, 43.73], [-6.02, 3.28, 43.68], [-5.24, 2.42, 43.29], [-0.16, 4.03, 41.57], [-5.08, 2.13, 41.12], [0.53, 3.12, 41.12], [-7.33, 2.22, 40.67], [-5.37, 7.82, 38.98], [-7.08, 1.95, 38.53], [-1.46, 2.95, 38.53], [-6.65, 4.02, 38.08], [-6.82, 1.69, 36.39], [-6.4, 3.76, 35.94], [-6.13, 0.79, 35.94], [-0.09, 3.84, 35.49], [-0.34, 1.54, 33.72], [0.12, 3.65, 33.39], [-5.47, 2.63, 33.38], [-4.67, 1.77, 33.05], [0.22, 3.51, 30.64], [-4.6, 1.58, 30.96], [-7.52, 2.58, 30.73], [-6.72, 1.69, 30.79], [-1.57, 0.27, 46.59], [-3.69, 0.33, 46.19], [1.35, 7.32, 46.3], [-6.41, 6.43, 45.97], [-3.58, 0.18, 44.06], [-3.07, 2.29, 43.73], [-0.13, 1.3, 43.68], [-7.92, 0.44, 43.29], [-2.84, 2.05, 41.57], [-7.75, 0.15, 41.12], [-2.14, 1.14, 41.12], [-1.45, 0.24, 40.67], [0.52, 5.83, 38.98], [0.94, 7.9, 38.53], [-4.14, 0.96, 38.53], [-0.77, 2.04, 38.08], [1.2, 7.64, 36.39], [-0.52, 1.77, 35.94], [-6.66, 6.73, 35.94], [-2.76, 1.86, 35.49], [-0.88, 7.43, 33.74], [-2.51, 1.62, 33.35], [-8.15, 0.64, 33.37], [-5.27, 7.66, 33.01], [-2.35, 1.36, 31.08], [-5.09, 7.56, 30.91], [-1.55, 0.57, 30.6], [1.41, 7.7, 30.14]], "relaxed_positions_A": [[-4.28, 2.09, 7.17], [-2.14, 3.47, 7.36], [-4.28, 5.5, 7.79], [-2.14, 7.53, 7.95], [-2.14, 0.78, 8.83], [-2.14, 3.78, 9.95], [-4.28, 5.12, 10.7], [-2.14, 7.19, 11.01], [-2.14, 1.35, 11.34], [-4.28, 2.68, 11.99], [-4.28, 5.54, 13.27], [-2.14, 6.87, 13.97], [-2.14, 1.01, 14.27], [-4.28, 3.07, 14.58], [-2.14, 4.41, 15.27], [-2.14, 7.27, 16.55], [-2.14, 0.68, 17.24], [-4.28, 2.74, 17.55], [-2.14, 4.8, 17.85], [-4.28, 6.14, 18.54], [-2.14, 1.07, 19.83], [-4.28, 2.41, 20.52], [-2.14, 4.47, 20.82], [-4.28, 6.53, 21.13], [-2.14, 7.87, 21.82], [-4.28, 2.8, 23.1], [-2.14, 4.15, 23.78], [-4.27, 6.23, 24.1], [-4.25, 0.35, 24.39], [-2.12, 1.71, 25.12], [-2.15, 4.66, 26.33], [-4.3, 5.93, 27.2], [-2.13, 7.88, 27.25], [-2.16, 2.08, 27.72], [-4.34, 3.45, 27.99], [0.0, 2.09, 7.17], [-6.41, 3.47, 7.36], [-0.0, 5.5, 7.79], [-6.42, 7.53, 7.95], [-6.42, 0.78, 8.83], [-6.42, 3.78, 9.95], [0.0, 5.12, 10.7], [-6.42, 7.19, 11.01], [-6.42, 1.35, 11.34], [0.0, 2.68, 11.99], [0.0, 5.54, 13.27], [-6.42, 6.87, 13.97], [-6.42, 1.01, 14.27], [0.0, 3.07, 14.58], [-6.42, 4.41, 15.27], [-6.42, 7.27, 16.55], [-6.42, 0.68, 17.24], [0.0, 2.74, 17.55], [-6.42, 4.8, 17.85], [0.0, 6.14, 18.54], [-6.42, 1.07, 19.83], [0.0, 2.41, 20.52], [-6.42, 4.47, 20.82], [0.0, 6.53, 21.13], [-6.42, 7.87, 21.82], [0.0, 2.8, 23.1], [-6.41, 4.13, 23.75], [0.0, 6.21, 24.09], [-0.0, 0.34, 24.41], [-6.42, 1.68, 25.12], [-6.39, 4.75, 26.23], [0.03, 5.81, 27.23], [2.03, 7.9, 27.48], [-6.37, 1.92, 27.68], [0.09, 3.33, 27.98], [-4.81, 4.2, 46.5], [-6.93, 4.26, 46.1], [-4.03, 3.33, 46.21], [-3.24, 2.43, 45.87], [-6.82, 4.12, 43.97], [-6.31, 6.23, 43.63], [-3.37, 5.24, 43.58], [-2.6, 4.37, 43.2], [-6.08, 5.98, 41.47], [-2.44, 4.08, 41.02], [-5.38, 5.08, 41.02], [-4.69, 4.17, 40.57], [-4.86, 1.84, 38.88], [-4.43, 3.9, 38.43], [1.18, 4.9, 38.43], [-4.01, 5.97, 37.98], [-4.18, 3.64, 36.29], [-3.76, 5.71, 35.84], [-3.49, 2.74, 35.84], [-6.0, 5.8, 35.39], [-6.3, 3.47, 33.65], [-5.81, 5.56, 33.24], [-2.84, 4.56, 33.25], [-2.07, 3.69, 32.85], [-5.67, 5.4, 31.0], [-1.97, 3.51, 30.68], [-4.89, 4.5, 30.7], [-4.13, 3.59, 30.42], [-2.14, 6.19, 46.5], [-4.25, 6.25, 46.1], [-1.36, 5.31, 46.21], [-0.56, 4.42, 45.87], [-4.14, 6.1, 43.97], [-5.78, 0.28, 43.63], [-0.7, 7.22, 43.58], [0.07, 6.35, 43.2], [-5.54, 0.03, 41.47], [0.23, 6.07, 41.02], [-2.71, 7.06, 41.02], [-2.01, 6.15, 40.57], [-2.19, 3.82, 38.88], [-1.76, 5.89, 38.43], [-4.7, 6.88, 38.43], [-3.47, 0.03, 37.98], [-1.51, 5.62, 36.29], [-1.08, 7.69, 35.84], [-0.82, 4.72, 35.84], [-3.33, 7.78, 35.39], [-3.61, 5.42, 33.65], [-3.11, 7.54, 33.26], [-0.17, 6.56, 33.23], [0.6, 5.71, 32.79], [-2.99, 7.41, 31.02], [0.67, 5.59, 30.59], [-2.23, 6.48, 30.69], [-1.48, 5.59, 30.38], [-7.49, 2.22, 46.5], [-1.05, 2.28, 46.1], [-6.7, 1.34, 46.21], [-5.91, 0.45, 45.87], [-0.94, 2.13, 43.97], [-0.43, 4.24, 43.63], [-6.05, 3.25, 43.58], [-5.28, 2.39, 43.2], [-0.2, 4.0, 41.47], [-5.11, 2.1, 41.02], [0.5, 3.09, 41.02], [-7.36, 2.19, 40.57], [-5.4, 7.79, 38.88], [-7.11, 1.92, 38.43], [-1.49, 2.92, 38.43], [-6.68, 3.99, 37.98], [-6.86, 1.66, 36.29], [-6.43, 3.73, 35.84], [-6.16, 0.76, 35.84], [-0.12, 3.81, 35.39], [-0.38, 1.5, 33.65], [0.08, 3.61, 33.21], [-5.5, 2.6, 33.31], [-4.71, 1.73, 32.97], [0.18, 3.48, 30.84], [-4.64, 1.55, 30.86], [-7.55, 2.54, 30.81], [-6.76, 1.65, 30.78], [-1.61, 0.24, 46.5], [-3.72, 0.3, 46.1], [1.32, 7.29, 46.21], [-6.45, 6.4, 45.87], [-3.61, 0.15, 43.97], [-3.1, 2.26, 43.63], [-0.17, 1.27, 43.58], [-7.95, 0.4, 43.2], [-2.87, 2.02, 41.47], [-7.79, 0.12, 41.02], [-2.17, 1.11, 41.02], [-1.48, 0.21, 40.57], [0.48, 5.8, 38.88], [0.91, 7.87, 38.43], [-4.17, 0.93, 38.43], [-0.8, 2.01, 37.98], [1.16, 7.61, 36.29], [-0.55, 1.74, 35.84], [-6.7, 6.7, 35.84], [-2.79, 1.83, 35.39], [-0.94, 7.4, 33.68], [-2.55, 1.58, 33.25], [-8.19, 0.6, 33.29], [-5.3, 7.63, 32.94], [-2.41, 1.32, 31.05], [-5.12, 7.52, 30.81], [-1.59, 0.54, 30.58], [1.37, 7.67, 30.13]], "largest_force_eV_per_A": 0.163}, "run_times": ["structure search with the learned potential PET-MAD and D3 (182 atoms): 623 s on 16 vCPUs (AMD EPYC).", "r²SCAN+rVV10 potentials and edges of a bulk crystal in our DFT code, 2 runs (4 to 5 atoms): 4 to 6 s each on 16 vCPUs (AMD EPYC).", "HSE06 band edges of a bulk crystal in our DFT code, 2 runs (4 to 5 atoms): 6 to 10 s each on 16 vCPUs (AMD EPYC).", "r²SCAN+rVV10 relaxation of a slab in our DFT code, 3 runs (70 to 182 atoms): 59 to 803 s each on 16 vCPUs (Intel Xeon).", "r²SCAN+rVV10 single point of a slab in our DFT code, 3 runs (70 to 182 atoms): 109 to 426 s each on 16 vCPUs (Intel Xeon)."]}